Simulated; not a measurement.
{"title": "Diffusion of Ag through Ni₃Si, as an interstitial", "series": ["Ag in silicides, between the sites", "Guests in Ni₃Si, between the sites"], "method": "Plane-wave PAW DFT in our DFT code, in a neutral periodic cell of the ideal crystal, of fixed size, at 0 K, with no zero-point energy or spin–orbit coupling. The learned potential PET-MAD-S 1.6 proposed starting structures, and gives none of the values. r²SCAN relaxed them with quicker settings: a 2×2×2 k-mesh, a smearing of 0.2 eV, coarser grids, larger cores for a host's late metals, and plane waves that fade out around 390 eV. r²SCAN's energies are single points at those structures, on a 7×7×7 mesh (interpolated from a coarser one) with that cutoff at 510 eV and a search for lower electronic and magnetic states, and are extrapolated from a smearing of 0.1 eV to none. PBEsol, RPBE and optB86b-vdW gave single points on the coarse mesh, with spin only where r²SCAN has moments and with those structures stretched to each one's own lattice, and take r²SCAN's correction for the mesh.", "search": "The potential found 15 forms and tried 105 paths between them. r²SCAN then made 26 relaxations, screened the saddles that could matter by single points, and made 9 climbing-image elastic bands, from bent starts. No saddle's vibrations were calculated. The search lets the guest push out a host atom that stays near, but adds no other defect to the ideal crystal. This is diffusion through the perfect lattice, while in a real film grain boundaries are often much faster.", "definitions": "The migration barrier is the highest saddle of the lowest path found on which the guest can travel without end, over the defect's lowest form. The highest saddle over the guest's own element is the solution energy plus the barrier. The guest comes from face-centred cubic Ag. A relaxation volume is by how much the defect would swell a free crystal, and directions are on the conventional cell's three axes.", "known_errors": "Interstitials' barriers in compounds haven't been checked against measurements. In tests, a final mesh 1.6 times as dense moved 9 barriers by 0.01 eV on average (0.4% of their size, and 0.03 eV at most), and 21 vacancies' formation energies by 0.03 eV on average (1.4% of their size, and 0.13 eV at most). Cells of twice the size moved 14 barriers by 0.09 eV on average (3.0% of their size, and 0.39 eV at most), and 12 vacancies' formation energies by 0.07 eV on average (2.3% of their size, and 0.29 eV at most). VASP in our DFT code's place moved 7 barriers by 0.01 eV on average (0.3% of their size, and 0.02 eV at most), and 4 vacancies' formation energies by 0.01 eV on average (0.3% of their size, and 0.02 eV at most). The search can miss a lower path or form. Of 53 routes that a test searched again, twice as hard and with other potentials, 4 ended with a saddle or a resting form over 0.1 eV lower, and 2 with one that much higher, by up to 23% of the barrier. ", "host": {"name": "Ni₃Si", "structure": "Cu₃Au type", "space_group": "Pm-3m (221)", "r²SCAN lattice constants, Å": [3.464, 3.464, 3.464], "r²SCAN bulk modulus, GPa": 240, "supercell": "108 sites, at least 10.39 Å from their images", "formation energy, eV per atom": {"r²SCAN": -0.43, "PBEsol": -0.53, "RPBE": -0.43, "optB86b-vdW": -0.45}, "r²SCAN mean Bader charges, e": {"Ni": -0.16, "Si": 0.47}, "r²SCAN chemical potentials, in eV from the pure elements'": {"Ni-rich": {"Ni": 0.0, "Si": -1.74}, "Si-rich": {"Ni": -0.58, "Si": 0.0}}}, "values": {"migration barrier, eV": {"r²SCAN": 1.72, "PBEsol": 1.7, "RPBE": 1.46, "optB86b-vdW": 1.57}, "solution energy, eV": {"r²SCAN": 5.29, "PBEsol": 5.03, "RPBE": 4.58, "optB86b-vdW": 4.68}, "highest saddle over the guest's own element, eV": {"r²SCAN": 7.0, "PBEsol": 6.73, "RPBE": 6.03, "optB86b-vdW": 6.26}, "directions": "That barrier is for travel in all three dimensions.", "agreement": "r²SCAN, PBEsol, RPBE and optB86b-vdW put the migration barrier from 1.46 to 1.72 eV, a spread of 15% of r²SCAN's value."}, "rates": {"about": "Each is log₁₀ of a rate in s⁻¹, as ν exp(−E/kT) with that functional's energy. ν is 2.3 THz, the frequency in a sine-shaped well of the limiting hop's r²SCAN height, length and mass. That leaves out the entropy and the number of equivalent hops, which can add two or more decades, and an error of 0.1 eV is 0.75 decades at 400 °C.", "one interstitial's passages over the highest saddle": {"100 °C": {"r²SCAN": -10.9, "PBEsol": -10.5, "RPBE": -7.3, "optB86b-vdW": -8.9}, "400 °C": {"r²SCAN": -0.5, "PBEsol": -0.3, "RPBE": 1.5, "optB86b-vdW": 0.6}, "800 °C": {"r²SCAN": 4.3, "PBEsol": 4.4, "RPBE": 5.5, "optB86b-vdW": 5.0}}}, "the lowest form, in r²SCAN": {"form": "The guest is on a site of Ni, 0.08 Å from its centre. Empty or shared site: Ni (2.4 Å from the guest). An atom of Ni (2.6 Å from the guest) lies off the sites, 2.05 Å from an atom of Ni. An atom of Ni (2.6 Å from the guest) lies off the sites, 2.05 Å from an atom of Ni.", "guest's nearest atoms' distances, Å": {"Ni": [2.54, 2.55, 2.55, 2.55, 2.56, 2.56, 2.56, 2.59, 2.59], "Si": [2.62, 2.62, 2.64, 2.64]}, "guest's Bader charge, e": -0.12, "guest's Bader volume, Å³": 13.5, "guest's moment, μB": 0.0, "relaxation volume, Å³": 25.6, "atoms around the guest (x y z from it, Å)": "Ni -1.73 0.00 -1.87; Ni 1.87 0.00 1.73; Ni 0.04 -1.77 -1.84; Ni 0.03 1.77 -1.85; Ni 0.36 1.86 1.72; Ni 1.79 0.00 -1.83; Ni 0.36 -1.86 1.72; Ni -1.69 -1.02 1.67; Ni -1.69 1.02 1.67; Si 1.88 -1.82 -0.07; Si 1.88 1.82 -0.07; Si -1.78 -1.92 -0.30; Si -1.78 1.92 -0.30; Ni -0.02 0.00 3.36; Ni -3.36 0.00 -0.02; Ni 0.05 3.47 -0.08; Ni 0.05 -3.47 -0.08; Ni 3.48 0.00 -0.06"}, "the highest saddle, in r²SCAN": {"on a hop in which": "an atom of Ni moves 2.31 Å, the guest moves 2.25 Å, an atom of Ni moves 2.05 Å, an atom of Ni moves 1.14 Å and an atom of Ni moves 1.07 Å", "guest's nearest atoms' distances, Å": {"Ni": [2.24, 2.24, 2.4, 2.4, 2.57, 2.57], "Si": [2.29, 2.29]}, "guest's Bader charge, e": -0.62, "guest's Bader volume, Å³": 14.5, "guest's moment, μB": 0.0, "relaxation volume, Å³": 29.2, "atoms around the guest (x y z from it, Å)": "Ni 0.00 2.18 -0.49; Ni 0.00 -0.49 2.18; Si 2.16 -0.53 -0.53; Si -2.16 -0.53 -0.53; Ni 0.00 -2.35 -0.50; Ni 0.00 -0.50 -2.35; Ni 1.73 1.35 1.35; Ni -1.73 1.35 1.35; Ni -1.70 1.29 -2.12; Ni 1.70 1.29 -2.12; Ni 1.70 -2.12 1.29; Ni -1.70 -2.12 1.29; Ni 0.00 3.15 1.51; Ni 0.00 1.51 3.16"}, "path": {"about": "Energies here are r²SCAN's with the quicker settings, over form A, which is the lowest with the final ones. These hops can be repeated without end, and each round advances the guest by 2.45 Å along [0 1 1] on average.", "forms": {"A": {"energy, eV": 0.0, "form": "The guest is on a site of Ni, 0.08 Å from its centre. Empty or shared site: Ni (2.4 Å from the guest). An atom of Ni (2.6 Å from the guest) lies off the sites, 2.05 Å from an atom of Ni. An atom of Ni (2.6 Å from the guest) lies off the sites, 2.05 Å from an atom of Ni."}, "B": {"energy, eV": 0.32, "form": "The guest is on a site of Ni, 0.02 Å from its centre. Empty or shared site: Ni (3.4 Å from the guest). An atom of Ni (2.4 Å from the guest) lies off the sites, 2.02 Å from an atom of Ni. An atom of Ni (4.5 Å from the guest) lies off the sites, 2.02 Å from an atom of Ni."}, "C": {"energy, eV": 0.71, "form": "The guest is on a site of Ni, 0.25 Å from its centre. Empty or shared site: Ni (2.7 Å from the guest). An atom of Ni (2.3 Å from the guest) lies off the sites, 2.03 Å from an atom of Ni. An atom of Ni (3.4 Å from the guest) lies off the sites, 2.03 Å from an atom of Ni."}}, "hops": [{"from": "A", "to": "B", "in which": "an atom of Ni moves 2.85 Å, an atom of Ni moves 1.02 Å and an atom of Ni moves 1.01 Å", "top, eV": 1.53}, {"from": "B", "to": "C", "in which": "an atom of Ni moves 0.86 Å", "top, eV": 0.71}, {"from": "C", "to": "B", "in which": "an atom of Ni moves 2.31 Å, the guest moves 2.25 Å, an atom of Ni moves 2.05 Å, an atom of Ni moves 1.14 Å and an atom of Ni moves 1.07 Å", "top, eV": 1.7}, {"from": "B", "to": "A", "in which": "an atom of Ni moves 2.85 Å, an atom of Ni moves 1.02 Å and an atom of Ni moves 1.01 Å", "top, eV": 1.53}]}, "run_times": ["r²SCAN relaxation of the perfect supercell, in our DFT code (108 atoms): 38 s on 16 vCPUs (AMD EPYC).", "r²SCAN single points at the full cutoff, on the fine mesh with a search for lower electronic states, and on the coarse mesh, in our DFT code, 4 runs (108 to 109 atoms): 72 to 91 s each on one H100.", "single points in PBEsol, RPBE, optB86b-vdW, in our DFT code, 2 runs (108 to 109 atoms): 28 to 72 s each on one H100.", "relaxations of a reference crystal or molecule in each functional, in our DFT code, 8 runs (1 to 8 atoms): 6 to 20 s each on 8 vCPUs (AMD EPYC).", "a search for forms and paths with the learned potential PET-MAD-S 1.6, which only proposes structures (109 atoms): 4,469 s on 8 vCPUs (Intel Xeon).", "a stretch of the search for the lowest path, which is many r²SCAN relaxations and elastic bands, in our DFT code (109 atoms): 274 s on one H100."]}